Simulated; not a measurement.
{"material": "I-42d ZnGeP₂(100) on Pna2₁ CdP₂(100)", "family": "junctions of semiconductors and insulators", "design": {"substrate": "CdP2", "film": "ZnGeP2", "fit": 1}, "method": "One abrupt interface between two stoichiometric slabs in vacuum, at 0 K, with the film strained to the substrate. Indices are on the axes of each space group's standard setting. Each crystal was relaxed beforehand in r²SCAN+rVV10 in VASP. The learned potential PET-MAD ranked its faces and endings, and with D3 chose the arrangement, and but for magnetic metals and some other magnets set the film's thinning and inner displacements and each slab's far face, which DFT holds as they are. r²SCAN+rVV10 in our DFT code (PAW, 480 eV, dipole correction) relaxed up to 6 Å on each side of the interface, and the same atoms of each slab alone, for up to three pairs of endings. The values are those of the pair with the highest work of separation less the cost of its two cuts, which is the potential's less what the bare slabs gain in DFT. Band edges are those of the unstrained bulk crystals in HSE06, plus any spin–orbit shift from r²SCAN in VASP, lined up by the atoms' potentials in each slab's middle, and followed to the interface along any field there.", "check_against_measurements": {"summary": "The valence offsets were compared with published measurements on 103 pairs, whatever face was measured, and the conduction offsets on 40, many of them derived from measured gaps. They were 0.91 and 0.93 eV off (root mean square). Half of the valence offsets were within 0.38 eV, but 19 missed by over 1 eV, and the worst by 3.9 eV. Sorted afterwards, those with a face that is said to be made neutral by a partly filled plane, or with a warning of a field, did no better than predicting no change, and those with a gap of over 6 eV were about 1.2 eV off. The work and the dipole are unchecked. About a fifth of the library was added after this comparison: most of its magnets, ordered alloys and semimetals, every crystal of over 24 atoms, and those with Pr, Nd or a noble gas.", "properties": {"valence offset": {"bar": "missed, with a mean error in a change of 0.92 eV, against a bar of 0.35 and 1.76 for predicting no change", "least_change_taken_as_resolved": "0.95 eV"}, "conduction offset": {"bar": "missed, with a mean error in a change of 0.70 eV, against a bar of 0.35 and 1.42 for predicting no change", "least_change_taken_as_resolved": "0.95 eV"}}}, "warnings": ["Nothing tests how far the two crystals would react in time, or whether this interface could be grown. Other faces, endings or oxygen contents can give very different values."], "caution": "Some of these results are doubtful; see the notes after them.", "substrate": {"formula": "CdP2", "space_group": "Pna2_1", "lattice_lengths_A": [9.919, 5.402, 5.17], "face": "(100)", "cells_in_the_ending": 1, "outer_planes_before_relaxing": "Cd, P at 0.3 Å, P₂ at 1.5 Å, P at 2.7 Å", "on_the_relaxed_bare_face": "each element's outermost atom lies at a depth of 0.0 Å for P and 0.3 Å for Cd", "hse06_gap_eV": 2.12, "r2scan_rvv10_gap_without_spin_orbit_coupling_eV": 1.6, "spin_orbit_coupling_included": true, "bare_ionisation_energy_eV": 5.06, "bare_electron_affinity_eV": 2.94}, "film": {"formula": "ZnGeP2", "space_group": "I-42d", "lattice_lengths_A": [5.432, 5.432, 10.681], "face": "(100)", "cells_in_the_ending": 1, "outer_planes_before_relaxing": "ZnGe, P₄ at 1.4 Å, Zn₂Ge₂ at 2.7 Å (the cut goes through a plane of Zn₂Ge₂, and leaves it partly filled, with ZnGe)", "on_the_relaxed_bare_face": "each element's outermost atom lies at a depth of 0.0 Å for Ge, 1.2 Å for Zn and 1.5 Å for P", "note": "The lattice lengths are the unstrained crystal's, and the bare levels the strained film's.", "hse06_gap_eV": 1.87, "r2scan_rvv10_gap_without_spin_orbit_coupling_eV": 1.39, "spin_orbit_coupling_included": true, "bare_ionisation_energy_eV": 4.86, "bare_electron_affinity_eV": 2.99}, "fit": "1 cell of ZnGeP₂(100) on 2 of CdP₂(100), with [010] along [010], in 55.9 Å² and 120 atoms; the film is strained by −0.5% and −3.2% in the plane and +1.9% along its normal", "values": {"valence_offset_eV": 0.23, "conduction_offset_eV": -0.02, "work_of_separation_J_per_m2": 1.11, "shortest_distance_across_A": 2.29, "interface_dipole_eV": 0.03, "alignment": "between types I and II, as the two conduction edges are nearly level"}, "standard_errors": {}, "definitions": {"valence_offset_eV": "The film's valence edge less the substrate's.", "conduction_offset_eV": "The film's conduction edge less the substrate's.", "work_of_separation_J_per_m2": "The energy to part the interface into two relaxed slabs, with the film still strained.", "shortest_distance_across_A": "The shortest distance between an atom of the substrate and one of the film.", "interface_dipole_eV": "How far joining raises the film's levels against the substrate's, from where a common vacuum level puts them."}, "search": ["the learned potential PET-MAD, with D3's dispersion, relaxed 64 placings of 2 pairs of endings, and has a work of separation of 1.34 J/m² for this one", "CdP₂ ends, before relaxing and in one cell of its face, in Cd, P at 0.3 Å, P₂ at 1.5 Å, P at 2.7 Å", "ZnGeP₂ ends, before relaxing and in one cell of its face, in ZnGe, P₄ at 1.4 Å, Zn₂Ge₂ at 2.7 Å (the cut goes through a plane of Zn₂Ge₂, and leaves it partly filled, with ZnGe)"], "other_endings": ["in the same DFT with ZnGeP₂ ending in P₂, Zn₂Ge₂ at 1.4 Å, P₄ at 2.7 Å (the cut goes through a plane of P₄, and leaves it partly filled, with P₂), which ranks 0.42 J/m² behind: valence offset +1.21 eV, conduction offset +0.96 eV, dipole +1.73 eV and work of separation 0.58 J/m², with a bare ionisation energy of 5.58 eV for ZnGeP₂ and P–P nearest across (its joined cell's furthest atom, of Zn, moved 1.74 Å; less sure, for a rearranged joined cell)"], "bonding": "shortest distance across 2.29 Å (Zn–P, the film's atom first); contacts within 1.17 times their covalent radii and 0.7 Å of both atoms' shortest: Zn–P 1.8 per nm² at 2.29 Å, Ge–P 1.8 per nm² at 2.36 Å, P–Cd 7.2 per nm² at 2.61–2.79 Å, Ge–Cd 1.8 per nm² at 3.00 Å", "structure": {"cell_A": [[0.0, 5.402, 0.0], [-10.34, 0.0, 0.0], [0.0, 0.0, 57.6]], "symbols": "Cd P P P P Cd Cd P P P P Cd Cd P P P P Cd Cd P P P P Cd Cd P P P P Cd Cd P P P P Cd Cd P P P P Cd Cd P P P P Cd Zn Ge P P P P Zn Zn Ge Ge P P P P Zn Zn Ge Ge P P P P Zn Zn Ge Ge P P P P Zn Zn Ge Ge P P P P Zn Zn Ge Ge P P P P Zn Zn Ge Ge P P P P Zn Zn Ge Ge P P P P Zn Zn Ge Ge P P P P Zn Ge", "substrate_atoms": 48, "positions_from_the_learned_potential_A": [[-2.38, 0.64, 7.12], [-0.65, 2.5, 6.84], [-1.76, 3.84, 8.13], [-4.46, 1.5, 8.28], [-3.38, 3.02, 9.39], [-5.16, 4.85, 9.73], [-2.58, 2.16, 11.62], [-0.79, 0.32, 11.96], [-1.81, 4.18, 13.08], [-4.4, 1.23, 13.2], [-3.38, 5.08, 14.33], [-5.17, 3.24, 14.66], [-2.58, 0.54, 16.58], [-0.79, 2.38, 16.92], [-1.81, 3.93, 18.04], [-4.4, 1.48, 18.16], [-3.38, 3.02, 19.29], [-5.17, 4.86, 19.62], [-2.56, 2.14, 21.54], [-0.79, 0.26, 21.87], [-1.73, 4.09, 23.04], [-4.42, 1.21, 23.05], [-3.47, 4.97, 24.07], [-5.37, 3.11, 24.87], [-7.55, 0.64, 7.12], [-5.82, 2.5, 6.84], [-6.93, 3.84, 8.13], [-9.63, 1.5, 8.28], [-8.55, 3.02, 9.39], [-10.33, 4.85, 9.73], [-7.75, 2.16, 11.62], [-5.96, 0.32, 11.96], [-6.98, 4.18, 13.08], [-9.57, 1.23, 13.2], [-8.55, 5.08, 14.33], [-10.34, 3.24, 14.66], [-7.75, 0.54, 16.58], [-5.96, 2.38, 16.92], [-6.98, 3.93, 18.04], [-9.57, 1.48, 18.16], [-8.55, 3.02, 19.29], [-10.34, 4.86, 19.62], [-7.81, 2.21, 21.58], [-6.02, 0.36, 21.8], [-6.97, 4.2, 22.96], [-9.65, 1.3, 23.12], [-8.53, 5.17, 24.17], [-10.31, 3.33, 25.0], [-10.19, 0.76, 49.43], [-5.73, 1.26, 50.76], [-4.35, 1.53, 48.95], [-1.31, 4.53, 49.24], [-5.89, 5.3, 48.85], [-8.64, 2.34, 49.06], [-5.03, 3.39, 47.64], [-2.39, 0.61, 47.74], [-10.2, 3.54, 47.72], [-7.6, 0.87, 47.55], [-8.91, 4.84, 46.29], [-6.35, 2.17, 46.14], [-1.17, 2.13, 46.35], [-3.72, 4.78, 46.23], [-10.22, 0.8, 44.91], [-7.67, 3.53, 44.84], [-5.02, 0.77, 44.88], [-2.42, 3.44, 44.89], [-3.74, 2.12, 43.52], [-1.15, 4.81, 43.49], [-6.32, 4.85, 43.49], [-8.9, 2.12, 43.46], [-5.02, 3.48, 42.11], [-2.45, 0.77, 42.11], [-10.2, 3.47, 42.11], [-7.61, 0.77, 42.11], [-8.91, 4.82, 40.76], [-6.32, 2.1, 40.73], [-1.15, 2.14, 40.73], [-3.73, 4.83, 40.7], [-10.19, 0.77, 39.34], [-7.62, 3.47, 39.34], [-5.03, 0.77, 39.34], [-2.44, 3.47, 39.34], [-3.74, 2.12, 37.99], [-1.15, 4.81, 37.96], [-6.32, 4.85, 37.96], [-8.9, 2.12, 37.93], [-5.02, 3.48, 36.58], [-2.45, 0.77, 36.58], [-10.2, 3.47, 36.58], [-7.61, 0.77, 36.58], [-8.91, 4.82, 35.22], [-6.32, 2.1, 35.19], [-1.15, 2.14, 35.19], [-3.73, 4.83, 35.16], [-10.19, 0.77, 33.81], [-7.62, 3.47, 33.81], [-5.03, 0.77, 33.81], [-2.44, 3.47, 33.81], [-3.74, 2.12, 32.46], [-1.15, 4.81, 32.43], [-6.32, 4.85, 32.43], [-8.9, 2.12, 32.39], [-5.04, 3.46, 31.03], [-2.44, 0.78, 31.05], [-10.2, 3.47, 31.02], [-7.61, 0.78, 31.03], [-8.89, 4.83, 29.69], [-6.35, 2.12, 29.64], [-1.14, 2.12, 29.67], [-3.73, 4.82, 29.68], [-10.17, 0.77, 28.24], [-7.66, 3.5, 28.19], [-5.03, 0.74, 28.29], [-2.43, 3.49, 28.3], [-3.85, 2.23, 26.96], [-1.06, 4.69, 26.94], [-6.26, 4.83, 26.84], [-8.95, 2.14, 26.83], [-2.67, 0.54, 26.0], [-7.28, 1.14, 25.65]], "relaxed_positions_A": [[-2.38, 0.64, 7.12], [-0.65, 2.5, 6.84], [-1.76, 3.84, 8.13], [-4.46, 1.5, 8.28], [-3.38, 3.02, 9.39], [-5.16, 4.85, 9.73], [-2.58, 2.16, 11.62], [-0.79, 0.32, 11.96], [-1.81, 4.18, 13.08], [-4.4, 1.23, 13.2], [-3.38, 5.08, 14.33], [-5.17, 3.24, 14.66], [-2.58, 0.54, 16.58], [-0.79, 2.38, 16.92], [-1.81, 3.93, 18.04], [-4.4, 1.48, 18.16], [-3.38, 3.02, 19.29], [-5.17, 4.86, 19.62], [-2.58, 2.12, 21.54], [-0.82, 0.25, 21.89], [-1.79, 4.08, 23.05], [-4.48, 1.21, 23.08], [-3.5, 4.98, 24.12], [-5.34, 3.15, 24.86], [-7.55, 0.64, 7.12], [-5.82, 2.5, 6.84], [-6.93, 3.84, 8.13], [-9.63, 1.5, 8.28], [-8.55, 3.02, 9.39], [-10.33, 4.85, 9.73], [-7.75, 2.16, 11.62], [-5.96, 0.32, 11.96], [-6.98, 4.18, 13.08], [-9.57, 1.23, 13.2], [-8.55, 5.08, 14.33], [-10.34, 3.24, 14.66], [-7.75, 0.54, 16.58], [-5.96, 2.38, 16.92], [-6.98, 3.93, 18.04], [-9.57, 1.48, 18.16], [-8.55, 3.02, 19.29], [-10.34, 4.86, 19.62], [-7.85, 2.17, 21.57], [-6.05, 0.33, 21.82], [-7.0, 4.17, 22.98], [-9.69, 1.29, 23.14], [-8.55, 5.14, 24.18], [-10.35, 3.3, 24.94], [-10.16, 0.79, 49.47], [-5.7, 1.28, 50.8], [-4.32, 1.55, 48.99], [-1.29, 4.56, 49.27], [-5.87, 5.32, 48.89], [-8.62, 2.37, 49.09], [-5.0, 3.42, 47.67], [-2.37, 0.64, 47.77], [-10.18, 3.57, 47.76], [-7.58, 0.89, 47.59], [-8.89, 4.87, 46.32], [-6.32, 2.2, 46.18], [-1.14, 2.16, 46.38], [-3.69, 4.81, 46.26], [-10.2, 0.83, 44.94], [-7.64, 3.56, 44.87], [-4.99, 0.79, 44.91], [-2.39, 3.47, 44.92], [-3.71, 2.15, 43.56], [-1.12, 4.83, 43.53], [-6.3, 4.87, 43.53], [-8.88, 2.15, 43.5], [-5.0, 3.5, 42.14], [-2.42, 0.8, 42.14], [-10.18, 3.5, 42.14], [-7.59, 0.8, 42.14], [-8.88, 4.85, 40.79], [-6.29, 2.13, 40.76], [-1.13, 2.17, 40.76], [-3.71, 4.85, 40.73], [-10.17, 0.8, 39.38], [-7.59, 3.5, 39.38], [-5.01, 0.8, 39.38], [-2.42, 3.5, 39.38], [-3.71, 2.15, 38.02], [-1.12, 4.83, 37.99], [-6.3, 4.87, 37.99], [-8.88, 2.15, 37.96], [-5.0, 3.5, 36.61], [-2.42, 0.8, 36.61], [-10.18, 3.5, 36.61], [-7.59, 0.8, 36.61], [-8.88, 4.85, 35.26], [-6.29, 2.13, 35.23], [-1.13, 2.17, 35.23], [-3.71, 4.85, 35.2], [-10.17, 0.8, 33.84], [-7.59, 3.5, 33.84], [-5.01, 0.8, 33.84], [-2.42, 3.5, 33.84], [-3.71, 2.15, 32.49], [-1.12, 4.83, 32.46], [-6.3, 4.87, 32.46], [-8.88, 2.15, 32.43], [-5.02, 3.49, 31.07], [-2.42, 0.8, 31.09], [-10.18, 3.49, 31.06], [-7.58, 0.81, 31.08], [-8.87, 4.86, 29.73], [-6.32, 2.14, 29.67], [-1.13, 2.15, 29.68], [-3.72, 4.86, 29.71], [-10.15, 0.78, 28.29], [-7.65, 3.5, 28.27], [-5.01, 0.77, 28.31], [-2.41, 3.54, 28.32], [-3.81, 2.24, 26.97], [-1.01, 4.71, 26.94], [-6.26, 4.83, 26.89], [-8.94, 2.21, 26.85], [-2.62, 0.57, 25.99], [-7.34, 1.07, 25.7]], "largest_force_eV_per_A": 0.048}, "notes_on_the_results": {"known_limit": "Our DFT code often warns that a k-mesh, which is shifted off Γ, lacks the crystal's symmetry. For 107 bulk crystals with that warning, the HSE06 gaps were within 0.1 eV of VASP's. Its effect on the slabs is untested. ", "warnings": ["ZnGeP₂'s bare levels, and so the dipole, are those of its partly filled plane, and may be far from a real surface's. So may the line-up, where the crystals hardly bond.", "The joined cell has next to no gap in r²SCAN, so the offsets depend on how the states there are filled."]}, "run_times": ["structure search with the learned potential PET-MAD and D3 (120 atoms): 273 s on 16 vCPUs (AMD EPYC).", "r²SCAN+rVV10 potentials and edges of a bulk crystal in our DFT code, 2 runs (8 to 12 atoms): 5 to 7 s each on 16 vCPUs (AMD EPYC).", "HSE06 band edges of a bulk crystal in our DFT code, 2 runs (8 to 12 atoms): 13 to 21 s each on 16 vCPUs (AMD EPYC).", "r²SCAN+rVV10 relaxation of a slab in our DFT code, 5 runs (48 to 120 atoms): 40 to 351 s each on 16 vCPUs (AMD EPYC).", "r²SCAN+rVV10 single point of a slab in our DFT code, 5 runs (48 to 120 atoms): 14 to 156 s each on 16 vCPUs (AMD EPYC, Intel Xeon)."]}